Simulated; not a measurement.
{"series": "On a face-centred cubic metal's (111) face with an adatom, a metal atom takes 2 tfac", "what_changes": "the metal", "about": "These values are gathered from the members' own records, and the series may have further members that aren't given here. A pair of members is compared in the methods that have both. The methods disagree on it if two put it in opposite orders, each by more than any stated margin, and it's otherwise too close to tell if one is within that margin. Signs are counted likewise. A percentage is null where the mean size is within the margin. Agreement between methods doesn't show that they're right.", "quantities": [{"quantity": "the energy to take up the last ligand from its acid, in eV", "methods_and_checks": ["A model of a step in thermal atomic layer etching. Materials and reagents are varied systematically, so this pair needn't be a known or workable etch. Each value is the energy of its equation's right side less the left, so a large positive one is a very unfavourable step. What isn't in square brackets is a gas. Each gas is the one written molecule, though some would condense or form dimers, as those of Al and Ga do strongly. Plane-wave PAW DFT, with no zero-point terms. Learned potentials proposed the structures, r²SCAN+rVV10 converged them, and any other method is a single point on those. RPBE has no dispersion term, so can put a state that dispersion binds, as it does a large adsorbed molecule, far too high. This sort of step hasn't been checked against measurements on surfaces."], "members": [{"member": "Cu", "note": "[Cu with 1 tfac] + Htfac → [Cu with 2 tfac] + 0.5 H₂. tfac is trifluoroacetylacetonate. Its own record lists a doubt.", "r²SCAN+rVV10": -0.79, "rev-vdW-DF2": -0.29, "RPBE": 1.32}, {"member": "Ni", "note": "[Ni with 1 tfac] + Htfac → [Ni with 2 tfac] + 0.5 H₂. A ligand's carbon atoms bond to the terrace. The surface has reduced one tfac or more, by their Bader charges. tfac is trifluoroacetylacetonate. Its own record lists a doubt.", "r²SCAN+rVV10": -2.47, "rev-vdW-DF2": -1.48, "RPBE": 1.04}], "agreement": {"margin": 0.03, "rev-vdW-DF2 against r²SCAN+rVV10": {"on_each_member's_sign": {"agree": 2, "disagree": 0}, "on_each_pair's_order": {"agree": 1, "disagree": 0}, "mean_difference": 0.745, "mean_absolute_difference_as_percent_of_the_mean_size": 45.7, "mean_absolute_difference_in_changes_between_members_as_percent_of_their_mean_size": 29.2}, "RPBE against r²SCAN+rVV10": {"on_each_member's_sign": {"agree": 0, "disagree": 2}, "on_each_pair's_order": {"agree": 1, "disagree": 0}, "mean_difference": 2.81, "mean_absolute_difference_as_percent_of_the_mean_size": 172.4, "mean_absolute_difference_in_changes_between_members_as_percent_of_their_mean_size": 83.3}}}, {"quantity": "the energy for the atom to leave with its ligands, in eV", "methods_and_checks": ["A model of a step in thermal atomic layer etching. Materials and reagents are varied systematically, so this pair needn't be a known or workable etch. Each value is the energy of its equation's right side less the left, so a large positive one is a very unfavourable step. What isn't in square brackets is a gas. Each gas is the one written molecule, though some would condense or form dimers, as those of Al and Ga do strongly. Plane-wave PAW DFT, with no zero-point terms. Learned potentials proposed the structures, r²SCAN+rVV10 converged them, and any other method is a single point on those. RPBE has no dispersion term, so can put a state that dispersion binds, as it does a large adsorbed molecule, far too high. This sort of step hasn't been checked against measurements on surfaces."], "members": [{"member": "Cu", "note": "[Cu with 2 tfac] → [flat surface] + Cu(tfac)₂. Its own record lists a doubt.", "r²SCAN+rVV10": 2.01, "rev-vdW-DF2": 1.5, "RPBE": -0.88}, {"member": "Ni", "note": "[Ni with 2 tfac] → [flat surface] + Ni(tfac)₂. A ligand's carbon atoms bond to the terrace. The surface has reduced one tfac or more, by their Bader charges. In r²SCAN+rVV10 another spin of Ni(tfac)₂ lies within 0.3 eV, which the other methods didn't calculate and may prefer. Its own record lists a doubt.", "r²SCAN+rVV10": 3.6, "rev-vdW-DF2": 2.2, "RPBE": -1.87}], "agreement": {"margin": 0.03, "rev-vdW-DF2 against r²SCAN+rVV10": {"on_each_member's_sign": {"agree": 2, "disagree": 0}, "on_each_pair's_order": {"agree": 1, "disagree": 0}, "mean_difference": -0.955, "mean_absolute_difference_as_percent_of_the_mean_size": 34.0, "mean_absolute_difference_in_changes_between_members_as_percent_of_their_mean_size": 56.0}, "RPBE against r²SCAN+rVV10": {"on_each_member's_sign": {"agree": 0, "disagree": 2}, "on_each_pair's_order": {"agree": 0, "disagree": 1}, "mean_difference": -4.18, "mean_absolute_difference_as_percent_of_the_mean_size": 149.0, "mean_absolute_difference_in_changes_between_members_as_percent_of_their_mean_size": 162.3}}}, {"quantity": "the energy of the whole removal from this site, in eV", "methods_and_checks": ["A model of a step in thermal atomic layer etching. Materials and reagents are varied systematically, so this pair needn't be a known or workable etch. Each value is the energy of its equation's right side less the left, so a large positive one is a very unfavourable step. What isn't in square brackets is a gas. Each gas is the one written molecule, though some would condense or form dimers, as those of Al and Ga do strongly. Plane-wave PAW DFT, with no zero-point terms. Learned potentials proposed the structures, r²SCAN+rVV10 converged them, and any other method is a single point on those. RPBE has no dispersion term, so can put a state that dispersion binds, as it does a large adsorbed molecule, far too high. This sort of step hasn't been checked against measurements on surfaces."], "members": [{"member": "Cu", "note": "[surface] + 2 Htfac → [flat surface] + Cu(tfac)₂ + H₂. Its own record lists a doubt.", "r²SCAN+rVV10": 0.0, "rev-vdW-DF2": 0.38, "RPBE": 0.43}, {"member": "Ni", "note": "[surface] + 2 Htfac → [flat surface] + Ni(tfac)₂ + H₂. In r²SCAN+rVV10 another spin of Ni(tfac)₂ lies within 0.3 eV, which the other methods didn't calculate and may prefer. Its own record lists a doubt.", "r²SCAN+rVV10": -0.99, "rev-vdW-DF2": -0.64, "RPBE": -0.41}], "agreement": {"margin": 0.03, "rev-vdW-DF2 against r²SCAN+rVV10": {"on_each_member's_sign": {"agree": 1, "disagree": 0, "too_close_to_tell": 1}, "on_each_pair's_order": {"agree": 1, "disagree": 0}, "mean_difference": 0.365, "mean_absolute_difference_as_percent_of_the_mean_size": 73.7, "mean_absolute_difference_in_changes_between_members_as_percent_of_their_mean_size": 3.0}, "RPBE against r²SCAN+rVV10": {"on_each_member's_sign": {"agree": 1, "disagree": 0, "too_close_to_tell": 1}, "on_each_pair's_order": {"agree": 1, "disagree": 0}, "mean_difference": 0.505, "mean_absolute_difference_as_percent_of_the_mean_size": 102.0, "mean_absolute_difference_in_changes_between_members_as_percent_of_their_mean_size": 15.2}}}, {"quantity": "the energy of the whole removal from the bulk crystal, in eV", "methods_and_checks": ["A model of a step in thermal atomic layer etching. Materials and reagents are varied systematically, so this pair needn't be a known or workable etch. Each value is the energy of its equation's right side less the left, so a large positive one is a very unfavourable step. What isn't in square brackets is a gas. Each gas is the one written molecule, though some would condense or form dimers, as those of Al and Ga do strongly. Plane-wave PAW DFT, with no zero-point terms. Learned potentials proposed the structures, r²SCAN+rVV10 converged them, and any other method is a single point on those. RPBE has no dispersion term, so can put a state that dispersion binds, as it does a large adsorbed molecule, far too high. This sort of step hasn't been checked against measurements on surfaces."], "members": [{"member": "Cu", "note": "[Cu's share of the crystal] + 2 Htfac → Cu(tfac)₂ + H₂. Its own record lists a doubt.", "r²SCAN+rVV10": 0.96, "rev-vdW-DF2": 1.2, "RPBE": 1.14}, {"member": "Ni", "note": "[Ni's share of the crystal] + 2 Htfac → Ni(tfac)₂ + H₂. In r²SCAN+rVV10 another spin of Ni(tfac)₂ lies within 0.3 eV, which the other methods didn't calculate and may prefer. Its own record lists a doubt.", "r²SCAN+rVV10": 0.31, "rev-vdW-DF2": 0.5, "RPBE": 0.59}], "agreement": {"margin": 0.03, "rev-vdW-DF2 against r²SCAN+rVV10": {"on_each_member's_sign": {"agree": 2, "disagree": 0}, "on_each_pair's_order": {"agree": 1, "disagree": 0}, "mean_difference": 0.215, "mean_absolute_difference_as_percent_of_the_mean_size": 33.9, "mean_absolute_difference_in_changes_between_members_as_percent_of_their_mean_size": 7.7}, "RPBE against r²SCAN+rVV10": {"on_each_member's_sign": {"agree": 2, "disagree": 0}, "on_each_pair's_order": {"agree": 1, "disagree": 0}, "mean_difference": 0.23, "mean_absolute_difference_as_percent_of_the_mean_size": 36.2, "mean_absolute_difference_in_changes_between_members_as_percent_of_their_mean_size": 15.4}}}]}